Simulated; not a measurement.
{"material": "amorphous Ge₁₉As₁₁Se₇₀", "family": "chalcogenide glasses", "design": {"Ge": 19, "As": 11, "Sb": 0, "Si": 0, "Ga": 0, "chalcogens": {"Se": 100}}, "nominal_atomic_percent": {"Ge": 19, "As": 11, "Se": 70.0}, "method": "One small cell of this glass, which a learned potential quenched from the melt. r²SCAN-D3 in the DFT code relaxed the atoms without spin, in a cell whose volume the potential had set, and HSE06 was run on the result. A gap lies between a cell's highest filled and lowest empty levels at Γ. The gap without tail states leaves about four orbitals per hundred atoms out of each band. The formation energy is from the elements' crystals, with no correction. The quench is many orders of magnitude faster than any real melt's, and the glass has no hydrogen or pores, so a deposited film may be denser or lighter. This composition may crystallise or unmix when it is really melted. In tests r²SCAN-D3 lowered the potential's resting cells by 20 to 75 meV/atom, so the potential's structures are approximate.", "check_against_measurements": "None of these values has been checked against measurements.", "atoms_in_the_cell": {"As": 8, "Ge": 15, "Se": 55}, "shows_crystalline_order": false, "formation_energy_ev_per_atom": -0.114, "r2scan_gap_ev": 1.138, "r2scan_gap_without_tail_states_ev": 1.786, "hse06_gap_ev": 1.648, "hse06_gap_without_tail_states_ev": 2.373, "relaxation": {"converged": true, "steps": 18, "energy_change_ev": -2.338, "largest_force_left_ev_per_angstrom": 0.033}, "structure_from_the_learned_potential": {"cubic_cell_side_angstrom": 13.606, "positions_angstrom": {"As": [[1.592, 10.133, 5.212], [0.086, 13.337, 6.334], [2.77, 7.514, 13.322], [13.508, 9.225, 12.119], [3.685, 1.588, 11.938], [13.583, 7.241, 5.161], [9.288, 5.536, 6.329], [6.391, 6.995, 0.538]], "Ge": [[12.825, 1.267, 0.507], [11.405, 3.834, 12.509], [4.779, 0.389, 1.825], [7.996, 10.805, 11.402], [11.553, 6.987, 8.226], [11.375, 10.523, 9.386], [7.623, 0.286, 4.321], [6.07, 11.533, 8.638], [9.178, 12.125, 6.987], [0.096, 8.898, 1.946], [3.976, 7.259, 6.517], [9.896, 2.785, 2.093], [2.377, 4.812, 5.544], [3.061, 0.238, 9.047], [9.065, 6.307, 2.867]], "Se": [[5.951, 7.248, 7.874], [2.06, 6.204, 7.495], [9.291, 3.163, 13.423], [6.099, 1.517, 12.172], [2.492, 2.453, 5.915], [11.984, 9.212, 7.468], [12.099, 8.348, 3.613], [7.004, 5.623, 10.898], [10.516, 11.698, 5.065], [3.271, 12.911, 11.216], [7.397, 12.734, 10.169], [6.146, 9.26, 11.481], [0.67, 6.882, 0.793], [2.213, 9.76, 12.588], [8.794, 7.436, 4.966], [5.466, 5.341, 12.63], [8.697, 6.963, 13.041], [11.843, 2.334, 10.707], [6.337, 1.925, 0.867], [4.675, 10.018, 9.831], [11.864, 5.609, 6.294], [9.247, 6.556, 8.518], [1.955, 10.091, 2.824], [4.432, 5.702, 4.785], [4.108, 7.934, 1.615], [2.087, 12.528, 5.297], [7.984, 2.526, 3.542], [0.233, 1.996, 5.453], [11.313, 6.086, 11.68], [1.205, 13.556, 0.903], [4.659, 12.014, 0.468], [8.438, 11.728, 13.573], [8.834, 12.016, 3.451], [5.273, 13.457, 4.081], [11.904, 0.411, 12.058], [12.529, 10.313, 0.433], [11.335, 0.895, 2.339], [3.676, 2.45, 9.682], [6.971, 5.391, 2.243], [8.036, 0.564, 6.642], [9.835, 9.377, 10.78], [0.723, 5.293, 3.92], [9.758, 7.962, 1.285], [13.408, 11.036, 10.53], [6.639, 11.006, 1.28], [2.647, 1.539, 1.847], [10.699, 12.697, 8.726], [12.961, 6.111, 9.959], [10.883, 4.758, 2.993], [7.624, 10.319, 7.254], [13.289, 3.584, 0.343], [3.866, 9.531, 5.826], [4.627, 13.022, 7.447], [5.625, 5.209, 8.983], [0.693, 0.182, 8.637]]}}, "structure_relaxed_by_dft": {"cubic_cell_side_angstrom": 13.606, "positions_angstrom": {"As": [[1.521, 10.129, 5.24], [0.286, 13.453, 5.881], [2.251, 6.769, 13.007], [13.508, 9.253, 12.181], [3.258, 2.141, 11.837], [0.061, 7.186, 5.104], [9.56, 5.542, 6.245], [5.947, 6.815, 0.374]], "Ge": [[12.838, 1.296, 0.576], [11.288, 3.941, 12.568], [4.823, 0.309, 1.739], [8.236, 10.946, 11.501], [11.711, 6.991, 8.453], [11.642, 10.606, 9.454], [7.704, 0.187, 4.244], [6.224, 11.848, 8.834], [9.287, 12.107, 6.97], [0.223, 8.837, 2.01], [3.831, 7.395, 6.916], [9.865, 2.796, 2.121], [2.536, 4.909, 5.589], [2.989, 0.518, 9.024], [8.804, 6.358, 2.838]], "Se": [[5.528, 7.611, 8.538], [1.953, 6.074, 7.607], [9.252, 3.101, 13.464], [5.568, 1.468, 12.067], [2.858, 2.566, 5.599], [11.958, 9.187, 7.558], [12.139, 8.254, 3.583], [7.07, 5.126, 10.731], [10.497, 11.542, 5.017], [2.474, 13.51, 11.248], [7.764, 12.913, 10.292], [6.557, 9.267, 11.217], [0.236, 6.831, 0.729], [2.316, 9.116, 12.407], [8.701, 7.387, 5.033], [5.331, 5.138, 12.35], [8.776, 7.013, 13.018], [11.9, 2.42, 10.823], [6.184, 1.952, 0.667], [4.836, 10.509, 10.191], [12.097, 5.692, 6.404], [9.4, 6.403, 8.5], [2.289, 9.174, 3.145], [4.604, 5.97, 5.161], [3.7, 6.577, 1.319], [2.147, 12.393, 4.796], [7.858, 2.399, 3.334], [0.646, 2.002, 4.925], [10.962, 6.23, 11.903], [1.086, 13.478, 1.143], [4.624, 11.934, 0.432], [8.435, 11.736, 0.144], [8.657, 11.695, 3.591], [5.346, 13.464, 4.049], [11.693, 0.535, 12.192], [12.962, 10.547, 0.626], [11.399, 1.027, 2.495], [3.378, 2.797, 9.475], [6.746, 5.373, 2.195], [8.366, 0.636, 6.481], [10.19, 9.592, 11.027], [0.94, 5.344, 3.865], [9.279, 8.172, 1.383], [0.085, 11.053, 10.574], [6.534, 10.8, 1.144], [2.773, 1.546, 1.543], [11.022, 12.681, 8.513], [13.072, 6.254, 10.149], [10.693, 4.873, 2.986], [7.584, 10.495, 7.393], [13.22, 3.621, 0.405], [3.596, 9.71, 6.408], [4.82, 13.328, 7.645], [6.034, 5.271, 8.666], [0.808, 13.587, 8.208]]}}, "run_times": ["a learned potential's quench at 0.5 K/ps in LAMMPS, 4 melts to a run, 4 runs (400 atoms): 4,490 to 4,668 s each on 4 vCPUs (AMD EPYC, Intel Xeon).", "a learned potential's quench of 6 small cells in LAMMPS (78 atoms): 162 s on 4 vCPUs (AMD EPYC).", "r²SCAN-D3 relaxation, 6 runs (77 to 82 atoms): 243 to 736 s each on 16 vCPUs (Intel Xeon).", "r²SCAN-D3 single point, 6 runs (77 to 82 atoms): 13 to 27 s each on 16 vCPUs (Intel Xeon).", "HSE06 single point, 6 runs (77 to 82 atoms): 36 to 71 s each on 16 vCPUs (Intel Xeon)."]}